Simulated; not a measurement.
{"series": "The (001) films of TiAl (L10) with both faces ending in Al", "what_changes": "the thickness", "about": "These values are gathered from the members' own records, and the series may have further members that aren't given here. A pair of members is compared in the methods that have both. The methods disagree on it if two put it in opposite orders, each by more than any stated margin, and it's otherwise too close to tell if one is within that margin. Signs are counted likewise. A percentage is null where the mean size is within the margin. Agreement between methods doesn't show that they're right.", "quantities": [{"quantity": "the ballistic conductance per area along [1-10], in 1/(fΩ m²)", "methods_and_checks": ["Plane-wave DFT in VASP, for perfect, free-standing cuts through the crystal, relaxed in r²SCAN in their shortest repeat, and scaled to each other method's lattice. Sizes are nominal. The ballistic conductance counts the open channels at 300 K, and isn't a resistivity. It hasn't been checked against measurements."], "members": [{"member": "0.61 nm, of Al2Ti", "note": "Its planes and directions are indexed in the four-atom, face-centred cell.", "r²SCAN": 0.326, "PBEsol": 0.534, "RPBE": 0.381}, {"member": "1.02 nm, of Al3Ti2", "note": "Its planes and directions are indexed in the four-atom, face-centred cell.", "r²SCAN": 0.637, "PBEsol": 0.756, "RPBE": 0.672}, {"member": "1.83 nm, of Al5Ti4", "note": "Its planes and directions are indexed in the four-atom, face-centred cell.", "r²SCAN": 0.675, "PBEsol": 0.71, "RPBE": 0.666}, {"member": "3.05 nm, of Al8Ti7", "note": "Its planes and directions are indexed in the four-atom, face-centred cell.", "r²SCAN": 0.722, "PBEsol": 0.759, "RPBE": 0.719}], "agreement": {"margin": 0.03, "all methods": {"on_each_member's_sign": {"agree": 4, "disagree": 0}, "on_each_pair's_order": {"agree": 4, "disagree": 1, "too_close_to_tell": 1}}, "PBEsol against r²SCAN": {"on_each_member's_sign": {"agree": 4, "disagree": 0}, "on_each_pair's_order": {"agree": 4, "disagree": 1, "too_close_to_tell": 1}, "mean_difference": 0.0997, "mean_absolute_difference_as_percent_of_the_mean_size": 16.9, "mean_absolute_difference_in_changes_between_members_as_percent_of_their_mean_size": 49.0}, "RPBE against r²SCAN": {"on_each_member's_sign": {"agree": 4, "disagree": 0}, "on_each_pair's_order": {"agree": 5, "disagree": 0, "too_close_to_tell": 1}, "mean_difference": 0.0195, "mean_absolute_difference_as_percent_of_the_mean_size": 4.3, "mean_absolute_difference_in_changes_between_members_as_percent_of_their_mean_size": 18.8}}}, {"quantity": "the ballistic conductance per area along [100], in 1/(fΩ m²)", "methods_and_checks": ["Plane-wave DFT in VASP, for perfect, free-standing cuts through the crystal, relaxed in r²SCAN in their shortest repeat, and scaled to each other method's lattice. Sizes are nominal. The ballistic conductance counts the open channels at 300 K, and isn't a resistivity. It hasn't been checked against measurements."], "members": [{"member": "0.61 nm, of Al2Ti", "note": "Its planes and directions are indexed in the four-atom, face-centred cell.", "r²SCAN": 0.312, "PBEsol": 0.507, "RPBE": 0.364}, {"member": "1.02 nm, of Al3Ti2", "note": "Its planes and directions are indexed in the four-atom, face-centred cell.", "r²SCAN": 0.645, "PBEsol": 0.754, "RPBE": 0.673}, {"member": "1.83 nm, of Al5Ti4", "note": "Its planes and directions are indexed in the four-atom, face-centred cell.", "r²SCAN": 0.68, "PBEsol": 0.704, "RPBE": 0.665}, {"member": "3.05 nm, of Al8Ti7", "note": "Its planes and directions are indexed in the four-atom, face-centred cell.", "r²SCAN": 0.732, "PBEsol": 0.759, "RPBE": 0.724}], "agreement": {"margin": 0.03, "all methods": {"on_each_member's_sign": {"agree": 4, "disagree": 0}, "on_each_pair's_order": {"agree": 4, "disagree": 1, "too_close_to_tell": 1}}, "PBEsol against r²SCAN": {"on_each_member's_sign": {"agree": 4, "disagree": 0}, "on_each_pair's_order": {"agree": 4, "disagree": 1, "too_close_to_tell": 1}, "mean_difference": 0.0887, "mean_absolute_difference_as_percent_of_the_mean_size": 15.0, "mean_absolute_difference_in_changes_between_members_as_percent_of_their_mean_size": 45.9}, "RPBE against r²SCAN": {"on_each_member's_sign": {"agree": 4, "disagree": 0}, "on_each_pair's_order": {"agree": 5, "disagree": 0, "too_close_to_tell": 1}, "mean_difference": 0.0142, "mean_absolute_difference_as_percent_of_the_mean_size": 4.3, "mean_absolute_difference_in_changes_between_members_as_percent_of_their_mean_size": 18.3}}}, {"quantity": "the excess energy over the bulk and any surplus element, for the nominal surface, as a mean of both faces, in J/m²", "methods_and_checks": ["Plane-wave DFT in VASP, for perfect, free-standing cuts through the crystal, relaxed in r²SCAN in their shortest repeat, and scaled to each other method's lattice. Sizes are nominal. The ballistic conductance counts the open channels at 300 K, and isn't a resistivity. It hasn't been checked against measurements."], "members": [{"member": "0.61 nm, of Al2Ti", "note": "Its planes and directions are indexed in the four-atom, face-centred cell.", "r²SCAN": 1.35, "PBEsol": 1.38, "RPBE": 1.15}, {"member": "1.02 nm, of Al3Ti2", "note": "Its planes and directions are indexed in the four-atom, face-centred cell.", "r²SCAN": 1.36, "PBEsol": 1.4, "RPBE": 1.17}, {"member": "1.83 nm, of Al5Ti4", "note": "Its planes and directions are indexed in the four-atom, face-centred cell.", "r²SCAN": 1.35, "PBEsol": 1.4, "RPBE": 1.17}, {"member": "3.05 nm, of Al8Ti7", "note": "Its planes and directions are indexed in the four-atom, face-centred cell.", "r²SCAN": 1.36, "PBEsol": 1.4, "RPBE": 1.17}], "agreement": {"margin": 0.03, "all methods": {"on_each_member's_sign": {"agree": 4, "disagree": 0}, "on_each_pair's_order": {"agree": 0, "disagree": 0, "too_close_to_tell": 6}}, "PBEsol against r²SCAN": {"on_each_member's_sign": {"agree": 4, "disagree": 0}, "on_each_pair's_order": {"agree": 0, "disagree": 0, "too_close_to_tell": 6}, "mean_difference": 0.04, "mean_absolute_difference_as_percent_of_the_mean_size": 3.0, "mean_absolute_difference_in_changes_between_members_as_percent_of_their_mean_size": null}, "RPBE against r²SCAN": {"on_each_member's_sign": {"agree": 4, "disagree": 0}, "on_each_pair's_order": {"agree": 0, "disagree": 0, "too_close_to_tell": 6}, "mean_difference": -0.19, "mean_absolute_difference_as_percent_of_the_mean_size": 14.0, "mean_absolute_difference_in_changes_between_members_as_percent_of_their_mean_size": null}}}]}